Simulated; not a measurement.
{"formula": "FrAu3S2", "space_group": "P-3m1", "property": "band gap", "method": {"name": "HSE06, without phonons or spin–orbit coupling, but for the values that name the coupling", "program": "dft", "known_error": "In our tests on 150 semiconductors to which it gave 1 to 4 eV, HSE06 missed the measured gap by 0.3 eV on average, and was up to about 1 eV too narrow in ionic ones."}, "notes": ["The change that spin–orbit coupling makes to the gap is from HSE06 made self-consistent with it.", "In our tests on 16 gaps under 4 eV, HSE06 with the coupling was 0.2 eV narrower than measured on average, and it can be 1 eV narrower in an ionic crystal.", "The remaining notes are on the crystal's structure and ground state.", "Nearly all the compounds of Fr from which the hull is built are copies of like elements' compounds, so a missing competing phase is likelier than usual."], "values": {"band_gap_eV": 2.7, "gap_type": "indirect", "valence_top_at": "A", "conduction_bottom_at": "M", "least_direct_gap_eV": 2.83, "least_direct_gap_at": "A", "band_gap_with_spin_orbit_eV": 2.53, "gap_type_with_spin_orbit": "direct, or nearly so", "least_direct_gap_with_spin_orbit_eV": 2.53}, "structure": {"cell": {"a": 6.307, "c": 4.964}, "sites": [["Fr", "1a", 0, 0, 0], ["Au", "3f", 0.5, 0, 0.5], ["S", "2d", "1/3", "2/3", 0.2083]], "relaxed_in": "r²SCAN+rVV10", "starting_structure": "a guess, made by putting other elements into another crystal's structure, with its cell estimated from like compounds, by learned potentials and a fit to DFT's volumes"}, "ground_state": {"method": "r²SCAN+rVV10", "program": "dft", "energy_above_hull_meV_per_atom": 0, "band_gap_eV": 2.18, "band_gap_with_spin_orbit_eV": 2.03, "magnetic_order": "none"}, "run_times": {"this_property": ["HSE06 single point with band energies, 2 runs (6 atoms): 13 s (36 k-points, bands at 1 k-point) and 22 s (80 k-points, bands at 4 k-points) on 16 vCPUs (Intel Xeon).", "HSE06+SOC single point with band energies (6 atoms, 36 k-points, bands at 1 k-point): 4.0 min on 32 vCPUs (Intel Xeon).", "Together these used 2.3 vCPU-hours."]}}